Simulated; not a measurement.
{"property": "how strain changes a point defect's energies", "host": "quartz-type GeO2", "formula": "GeO2", "defect": "N on a site of O paired with N on a site of O", "symbol": "N_O–N_O", "method": "Plane-wave PAW DFT, in a supercell of 126 sites with one k-point away from Γ, Gaussian smearing of 0.01 eV and no symmetry, at 0 K and without vibrations, dispersion or spin–orbit coupling. Each charge starts from its own lowest site, structure and spin, which a search of many sites, rebonded shapes and random moves had found in r²SCAN and HSE06, without strain and with an older build. HSE06 relaxed the atoms to 0.005 eV/Å without strain, and to 0.01 at each strain of the series. DD-r²SCAN and r²SCAN each moved the atoms again, without strain. Each method has its own lattice and elastic constants, and its cutoff's middle is 510 eV in HSE06, 570 eV in DD-r²SCAN and 570 eV in r²SCAN. DD-r²SCAN is a dielectric-dependent global hybrid on r²SCAN, whose 33.9% of exact exchange is the inverse of r²SCAN's optical permittivity. Each relaxed cell was searched for lower electronic states, with an open shell's net spin held. A strained one starts from the unstrained structure and magnetic order, so another form may come lower under strain. Dipoles come from the stress less the perfect supercell's, averaged over the defect's own symmetry. Charged formation energies have Kumagai and Oba's correction, with r²SCAN's static permittivity and its slope in the strain. Their dipoles take the band edge's own slope, in place of the program's estimated offset.", "known_error": "Against measurements, and as a share of their mean size, HSE06 missed the volumes of 12 dopants in Si, Ge, GaAs and diamond by 20% on average, the pressure shifts of 16 levels in Si, Ge, GaAs and InP by 19%, and the traceless dipoles of 6 defects in Si and diamond by 26%, with every clear sign right. Most of those levels' shifts are largely the band's own. No other host was checked, and so no oxide or nitride.", "definitions": "Strain and stress are positive in tension. The conventional cell's a lies along x and its b in the plane of x and y, and tensors are listed as xx, yy, zz, yz, xz and xy. The elastic dipole is minus the formation energy's slope in the strain, with the atoms' chemical potentials fixed. The relaxation volume is that energy's slope in the pressure, where 1 Å³ is 6.24 meV/GPa. It's the crystal's change of volume at a fixed number of sites. An atom's listed neighbours are only its nearest, and may leave out bonds that are over about a tenth longer. A charged defect's values depend on where its electrons go, and have the Fermi level tied to the valence band's top unless they name the conduction band. Where a strain splits either edge, dipoles and slopes take its mean, while the series takes the highest valence state and the lowest conduction one. Under biaxial strain the crystal is a film on the named plane with a free face, and under uniaxial stress a bar along the named direction with free sides, both by linear elasticity. Slopes are for the printed orientation under each equivalent plane or direction. The series takes at each sign the one that lowers the energy most, as if the defect could turn. Each charge is oriented and turned by itself, so the difference of two charges' printed slopes needn't be a level's. The values hold only for the printed form and its copies under the host's symmetry. Any form on an unlike site or along an unlike bond wasn't strained, though it can lie close in energy and have slopes of the other sign.", "notes": ["At the charge -2: In the search this pair lay above its separated parts at every Fermi level, so it isn't bound, and would last only while they can't move.", "By the search it can also take the charge +2, at which it wasn't strained.", "All the methods share a supercell and k-point that needn't have the host's symmetry. Where an unpaired electron has nearly equal orbitals to choose from, that can pick one or turn the dipole."], "host_crystal": {"space_group": "P3_121", "a_b_c_Å": {"HSE06": [5.066, 5.066, 5.698], "DD-r²SCAN": [4.996, 4.996, 5.633], "r²SCAN": [4.987, 4.987, 5.675]}, "volume_per_atom_Å3": {"HSE06": 14.07, "DD-r²SCAN": 13.53, "r²SCAN": 13.58}, "bulk_modulus_GPa": {"HSE06": 37, "DD-r²SCAN": 39, "r²SCAN": 40}, "elastic_constants_in_HSE06_GPa": {"C11": 62, "C12": 19, "C13": 22, "C14": -3, "C24": 3, "C33": 99, "C44": 37, "C56": -3, "C66": 22}, "band_gap_eV": {"HSE06": 5.51, "DD-r²SCAN": 7.84, "r²SCAN": 4.22}, "gap_under_pressure_meV_per_GPa": {"HSE06": 56.0, "DD-r²SCAN": 51.3, "r²SCAN": 41.7}, "dipole_to_add_per_unit_charge_for_the_conduction_band_in_HSE06_eV": [2.2, 2.2, 1.5, 0.0, 0.0, 0.0]}, "states": [{"charge": 1, "net_spin_μB": 1, "structure_in_HSE06": {"point_group_within_0.04_Å": "1", "in_words": "One N has 1 N at 1.35 Å, and lies 0.53 Å from a site of O, which in the perfect crystal has 2 neighbours at a mean 1.74 Å. One N lies between the sites, with 1 N at 1.35 Å. A site of O, which in the perfect crystal has 2 neighbours at a mean 1.74 Å, is empty, with 2 Ge at 1.95 to 2.00 Å from its middle. The host's other largest moves are O by 0.50 Å, O by 0.48 Å, O by 0.48 Å and Ge by 0.41 Å. The largest moments, in μB, are 0.44 on N and 0.41 on N.", "nearest_atoms_Å": ["N -0.06 -0.10 -0.10", "N 0.12 -1.27 0.55", "Ge 1.03 0.32 -1.69", "Ge -1.78 0.76 0.33", "O 0.72 1.77 -2.62", "O 0.60 -1.09 -2.58", "O -2.10 -0.16 1.76"]}, "Bader_charges_and_volumes_in_HSE06": "N -0.83 e and 13.8 Å³; N -0.80 e and 13.7 Å³; the perfect host's Ge +2.60 e and 7.5 Å³; the perfect host's O -1.30 e and 17.3 Å³", "elastic_dipole_eV": {"HSE06": [-2.5, -11.3, -1.9, 5.4, 2.2, 3.4], "DD-r²SCAN": [-2.6, -11.1, -1.4, 5.3, 2.3, 3.6], "r²SCAN": [-2.1, -9.5, -0.7, 4.7, 1.9, 3.2]}, "relaxation_volume_Å3": {"HSE06": -25.7, "DD-r²SCAN": -24.4, "r²SCAN": -19.8}, "relaxation_volume_with_the_Fermi_level_at_the_conduction_band_Å3": {"HSE06": -16.7, "DD-r²SCAN": -16.2, "r²SCAN": -13.1}, "slopes_of_the_formation_energy": {"meV_per_%_of_biaxial_strain": {"(0 0 1)": {"HSE06": 130, "DD-r²SCAN": 132, "r²SCAN": 113}}, "meV_per_%_of_strain_under_uniaxial_stress": {"[1 0 0]": {"HSE06": -12, "DD-r²SCAN": -12, "r²SCAN": -11}, "[1 1 0]": {"HSE06": 40, "DD-r²SCAN": 35, "r²SCAN": 26}, "[0 1 0]": {"HSE06": 117, "DD-r²SCAN": 119, "r²SCAN": 100}}}}, {"charge": 0, "net_spin_μB": 0, "structure_in_HSE06": {"point_group_within_0.1_Å": "1", "in_words": "One N has 1 N at 1.50 Å and 2 Ge at 1.84 to 1.87 Å, and lies 0.48 Å from a site of O, which in the perfect crystal has 2 neighbours at a mean 1.74 Å. One N lies between the sites, with 1 N at 1.50 Å and 2 Ge at 1.85 to 1.86 Å. A site of O, which in the perfect crystal has 2 neighbours at a mean 1.74 Å, is empty, with 2 Ge at 1.87 to 1.92 Å from its middle. The host's other largest moves are O by 0.52 Å, O by 0.50 Å, O by 0.43 Å and Ge by 0.40 Å.", "nearest_atoms_Å": ["N -0.05 -0.02 -0.11", "N 0.18 -1.31 0.59", "Ge 0.94 0.30 -1.64", "Ge -0.81 -1.30 2.15", "Ge 0.80 -2.98 0.01", "Ge -1.75 0.67 0.24", "O 0.65 1.73 -2.64", "O -2.11 -0.21 1.71", "O 0.60 -1.10 -2.61"]}, "Bader_charges_and_volumes_in_HSE06": "N -1.10 e and 14.6 Å³; N -1.08 e and 14.6 Å³", "elastic_dipole_eV": {"HSE06": [-0.7, -10.9, -2.1, 5.5, 2.8, 3.3], "DD-r²SCAN": [-0.7, -10.5, -1.9, 5.4, 2.6, 3.5], "r²SCAN": [-0.5, -9.2, -1.3, 5.0, 2.3, 3.2]}, "relaxation_volume_Å3": {"HSE06": -22.1, "DD-r²SCAN": -20.4, "r²SCAN": -17.1}, "slopes_of_the_formation_energy": {"meV_per_%_of_biaxial_strain": {"(0 0 1)": {"HSE06": 107, "DD-r²SCAN": 104, "r²SCAN": 91}}, "meV_per_%_of_strain_under_uniaxial_stress": {"[1 0 0]": {"HSE06": -29, "DD-r²SCAN": -31, "r²SCAN": -27}, "[1 1 0]": {"HSE06": 36, "DD-r²SCAN": 31, "r²SCAN": 23}, "[0 1 0]": {"HSE06": 113, "DD-r²SCAN": 113, "r²SCAN": 97}}}}, {"charge": -2, "net_spin_μB": 0, "structure_in_HSE06": {"point_group_within_0.1_Å": "2", "in_words": "One N has 2 Ge at 1.73 Å, and lies 0.26 Å from a site of O, which in the perfect crystal has 2 neighbours at a mean 1.74 Å. A second has the same distances.", "nearest_atoms_Å": ["N 1.48 0.85 0.62", "N -1.52 -0.88 -0.56", "Ge -0.89 -2.45 -0.91", "Ge 2.52 -0.49 0.98", "Ge -2.42 -0.56 0.89", "Ge 1.65 1.78 -0.83"]}, "Bader_charges_and_volumes_in_HSE06": "N -1.59 e and 19.5 Å³; N -1.59 e and 19.5 Å³", "elastic_dipole_eV": {"HSE06": [1.5, 1.7, -0.8, 0.8, 1.3, -0.1], "DD-r²SCAN": [1.5, 1.6, -1.3, 0.9, 1.6, -0.1], "r²SCAN": [1.4, 1.5, -1.2, 0.8, 1.3, -0.2]}, "relaxation_volume_Å3": {"HSE06": 4.9, "DD-r²SCAN": 4.3, "r²SCAN": 4.0}, "relaxation_volume_with_the_Fermi_level_at_the_conduction_band_Å3": {"HSE06": -13.1, "DD-r²SCAN": -12.1, "r²SCAN": -9.3}, "slopes_of_the_formation_energy": {"meV_per_%_of_biaxial_strain": {"(0 0 1)": {"HSE06": -35, "DD-r²SCAN": -37, "r²SCAN": -34}}, "meV_per_%_of_strain_under_uniaxial_stress": {"[1 0 0], [1 1 0], [0 1 0]": {"HSE06": -13, "DD-r²SCAN": -13, "r²SCAN": -12}}}}], "levels": [{"transition": "(+1/0)", "above_the_valence_band_eV": {"HSE06": 3.13, "DD-r²SCAN": 4.34, "r²SCAN": 2.32}, "growth_of_its_distance_from_the_valence_band_meV_per_GPa": {"HSE06": 23, "DD-r²SCAN": 25, "r²SCAN": 17}, "growth_of_its_distance_from_the_conduction_band_meV_per_GPa": {"HSE06": 33, "DD-r²SCAN": 26, "r²SCAN": 25}}, {"transition": "(0/-2)", "notes": ["These charges' lowest forms are different centres, on unlike sites, along unlike axes or with their parts exchanged. So this level and its shifts hold only if the defect can move from one to the other."], "above_the_valence_band_eV": {"HSE06": 4.26, "DD-r²SCAN": 5.55, "r²SCAN": 3.33}, "growth_of_its_distance_from_the_valence_band_meV_per_GPa": {"HSE06": 84, "DD-r²SCAN": 77, "r²SCAN": 66}, "growth_of_its_distance_from_the_conduction_band_meV_per_GPa": {"HSE06": -28, "DD-r²SCAN": -26, "r²SCAN": -24}}], "agreement_of_the_methods": "Each of the defect's volumes and slopes has 3 methods. Of the 19 that aren't close to zero, they agree on every sign, and their range is a median 18% of the largest size. They agree on the order of the charges' volumes.", "series_in_HSE06": {"hydrostatic_pressure": {"volume_change_%": [-1.5, 0.0, 1.5], "pressure_GPa": [0.57, 0.0, -0.55], "band_gap_eV": [5.543, 5.513, 5.48], "charge_+1": {"change_in_formation_energy_meV": [-86, 0, 90], "the_same_at_the_conduction_band_meV": [-56, 0, 57], "mean_distance_from_N_to_its_1_nearest_N_Å": [1.35, 1.352, 1.353]}, "charge_0": {"change_in_formation_energy_meV": [-74, 0, 78], "mean_distance_from_N_to_its_1_nearest_N_Å": [1.493, 1.495, 1.497]}, "charge_-2": {"change_in_formation_energy_meV": [18, 0, -21], "mean_distance_from_N_to_its_2_nearest_Ge_Å": [1.733, 1.733, 1.733]}, "(+1/0)_above_the_valence_band_eV": [3.137, 3.126, 3.113], "(0/-2)_between_different_centres_above_the_valence_band_eV": [4.31, 4.263, 4.214]}, "biaxial_strain_on_(0 0 1)": {"strain_%": [-2.0, -1.0, 0.0, 1.0, 2.0], "stress_GPa": [-1.51, -0.73, 0.0, 0.7, 1.36], "volume_change_per_unit_strain": 1.55, "band_gap_eV": [5.557, 5.546, 5.513, 5.474, 5.432], "rise_of_the_valence_top_beyond_its_mean_slope_meV": [26, 3, 0, 0, 0], "charge_+1": {"change_in_formation_energy_meV": [-227, -125, 0, 130, 264], "the_same_at_the_conduction_band_meV": [-183, -92, 0, 91, 183], "mean_distance_from_N_to_its_1_nearest_N_Å": [1.348, 1.35, 1.352, 1.353, 1.355]}, "charge_0": {"change_in_formation_energy_meV": [-206, -104, 0, 108, 221], "mean_distance_from_N_to_its_1_nearest_N_Å": [1.488, 1.492, 1.495, 1.498, 1.501]}, "charge_-2": {"change_in_formation_energy_meV": [19, 31, 0, -39, -80], "mean_distance_from_N_to_its_2_nearest_Ge_Å": [1.734, 1.733, 1.733, 1.733, 1.733]}, "(+1/0)_above_the_valence_band_eV": [3.147, 3.146, 3.126, 3.104, 3.083], "(0/-2)_between_different_centres_above_the_valence_band_eV": [4.376, 4.331, 4.263, 4.19, 4.113]}, "uniaxial_stress_along_[1 0 0]_unless_another_is_named": {"strain_%": [-1.0, 0.0, 1.0], "stress_GPa": [-0.52, 0.0, 0.54], "volume_change_per_unit_strain": 0.58, "band_gap_eV": [5.525, 5.513, 5.498], "charge_+1": {"direction": ["[0 1 0]", null, "[1 0 0]"], "change_in_formation_energy_meV": [-114, 0, -12], "the_same_at_the_conduction_band_meV": [-102, 0, -27], "mean_distance_from_N_to_its_1_nearest_N_Å": [1.35, 1.352, 1.351]}, "charge_0": {"direction": ["[0 1 0]", null, "[1 0 0]"], "change_in_formation_energy_meV": [-110, 0, -29], "mean_distance_from_N_to_its_1_nearest_N_Å": [1.492, 1.495, 1.494]}, "charge_-2": {"direction": ["[1 0 0]", null, "[0 1 0]"], "change_in_formation_energy_meV": [14, 0, -13], "mean_distance_from_N_to_its_2_nearest_Ge_Å": [1.732, 1.733, 1.732]}, "(+1/0)_above_the_valence_band_eV": [3.13, 3.126, 3.108], "(0/-2)_between_different_centres_above_the_valence_band_eV": [4.325, 4.263, 4.271]}}, "run_times": ["HSE06 relaxation and search for lower states of the perfect supercell, in the DFT code (126 atoms): 28 s on one H200.", "HSE06 relaxation and search for lower states, in the DFT code, 3 runs (126 atoms): 28 to 31 s each on one H100.", "HSE06 relaxations and searches for lower states under strain of the perfect supercell, in the DFT code, 4 runs (126 atoms): 38 to 70 s each on one H200.", "HSE06 relaxations and searches for lower states under strain, in the DFT code, 3 runs (126 atoms): 140 to 168 s each on one H100.", "DD-r²SCAN relaxation and search for lower states of the perfect supercell, in the DFT code (126 atoms): 34 s on one H200.", "DD-r²SCAN relaxation and search for lower states, in the DFT code, 3 runs (126 atoms): 36 to 44 s each on one H100.", "r²SCAN relaxation and search for lower states of the perfect supercell, in the DFT code (126 atoms): 163 s on 8 vCPUs (AMD EPYC).", "r²SCAN relaxation and search for lower states, in the DFT code, 3 runs (126 atoms): 133 to 260 s each on 8 vCPUs (AMD EPYC 9755)."]}